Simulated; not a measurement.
{"property": "segregation of a dopant, solute or vacancy to a planar fault", "host": "W", "host_structure": "bcc", "fault": "coherent twin boundary on (1 1 2)", "guest": "Cd on a site of W", "series": ["Guests on sites of W at the coherent twin boundary on (1 1 2) in bcc W"], "definition": "A segregation energy is that of the cell with the guest at a site, less that with it at the reference, 9.1 Å from the fault's middle. A negative one means that the fault binds the guest. The crystal is mirrored across the boundary.", "method": "r²SCAN, with plane waves and PAW, in a fixed periodic cell of 168 sites, in which the faults lie 18 Å apart and the guest 9.0 Å from its images. The learned potential PET-MAD, which knows no charge, relaxed 15 starts, with the guest or its neighbours pushed off each site. r²SCAN relaxed every atom, from each ideal site, keeping each start's symmetry, with each grain's centre held sideways, and also the joint centre of the two twin planes. The plane waves faded out smoothly about a cutoff of 390 eV, with Gaussian smearing of 0.2 eV, and energies are taken to zero width. It was relaxed on 4×4×1 k-points, and its energy is on 7×7×2. The DFT code's search for lower electronic states ran on each final structure, on the coarser mesh, and included magnetic ones. PBEsol and RPBE repeated the main sites as single points on r²SCAN's structures, at 330 and 330 eV. The structures were scaled by 0.995 for PBEsol and 1.009 for RPBE, which brings the pure host to that functional's own volume. There is no spin–orbit coupling, and no vibration or temperature. Neighbours are listed out to 3.35 Å, or to 1.22 times the nearest one's distance if that is more.", "known_errors": "These segregation energies haven't been checked against measurements. Wider or longer cells, or denser k-meshes, moved the energies of ten substitutional solutes in nonmagnetic elemental metals by 0.005 eV (5%) on average, and at most by 0.02. Larger cells weren't tried in compounds. A search with three times the starts and no symmetry changed one of 13 cases drawn at random, none of them an interstitial, by over 0.01 eV. That was Ni in TiN, by 0.06, which can leave its site in several directions. A metal's expansion is an estimate, corrected by the finer mesh's stress and a guessed stiffness, and can differ by 0.05 Å from its relaxed structure's.", "segregation_energy_on_the_site_nearest_the_fault's_middle_eV": {"r2SCAN": -0.171, "PBEsol": -0.139, "RPBE": -0.143}, "agreement": "The methods agree on the sign. They span 0.032, or 21% of their mean size.", "lowest_site_near_the_fault": {"height_ang": -1.37, "segregation_energy_eV": {"r2SCAN": -0.455, "PBEsol": -0.394, "RPBE": -0.394}}, "sites": [{"height_ang": 0.0, "segregation_energy_eV": {"r2SCAN": -0.171, "PBEsol": -0.139, "RPBE": -0.143}, "r2SCAN": {"without_the_guest": {"neighbours_ang": "2 W at 2.744, 6 W at 2.787, 4 W at 3.190, 2 W at 3.215", "bader_charge_e": 0.02}, "neighbours_ang": "1 W at 2.798, 2 W at 2.816, 4 W at 2.848, 1 W at 2.879, 4 W at 3.133, 2 W at 3.246", "move_off_the_site_ang": 0.06, "bader_charge_e": -0.12, "segregation_on_the_coarser_mesh_eV": -0.185}}, {"height_ang": -1.37, "segregation_energy_eV": {"r2SCAN": -0.455, "PBEsol": -0.394, "RPBE": -0.394}, "r2SCAN": {"without_the_guest": {"neighbours_ang": "1 W at 2.721, 2 W at 2.729, 3 W at 2.743, 2 W at 2.788, 1 W at 3.154, 2 W at 3.161, 2 W at 3.190", "bader_charge_e": -0.02}, "neighbours_ang": "1 W at 2.735, 2 W at 2.781, 1 W at 2.800, 1 W at 2.810, 1 W at 2.828, 2 W at 2.850, 1 W at 3.122, 2 W at 3.148, 2 W at 3.157", "move_off_the_site_ang": 0.03, "bader_charge_e": -0.17, "segregation_on_the_coarser_mesh_eV": -0.478}}, {"height_ang": -2.63, "segregation_energy_eV": {"r2SCAN": 0.002}, "r2SCAN": {"without_the_guest": {"neighbours_ang": "2 W at 2.729, 3 W at 2.743, 2 W at 2.752, 1 W at 2.785, 4 W at 3.163, 1 W at 3.172, 1 W at 3.215", "bader_charge_e": 0.0}, "neighbours_ang": "3 W at 2.794, 4 W at 2.814, 1 W at 2.819, 2 W at 3.114, 2 W at 3.150, 1 W at 3.166, 1 W at 3.215", "move_off_the_site_ang": 0.01, "bader_charge_e": -0.13, "segregation_on_the_coarser_mesh_eV": -0.023}}, {"height_ang": -7.81, "segregation_energy_eV": {"r2SCAN": 0.021}, "r2SCAN": {"without_the_guest": {"neighbours_ang": "7 W at 2.745, 1 W at 2.749, 6 W at 3.170", "bader_charge_e": 0.0}, "neighbours_ang": "6 W at 2.805, 2 W at 2.808, 6 W at 3.146", "move_off_the_site_ang": 0.0, "bader_charge_e": -0.12, "segregation_on_the_coarser_mesh_eV": 0.023}}, {"height_ang": -9.11, "role": "the reference", "stands_at_eV": 0.0, "r2SCAN": {"without_the_guest": {"neighbours_ang": "8 W at 2.745, 6 W at 3.169", "bader_charge_e": 0.0}, "neighbours_ang": "8 W at 2.805, 6 W at 3.145", "move_off_the_site_ang": 0.0, "bader_charge_e": -0.12}}], "relaxation_volume_at_the_reference_from_the_cell's_pressure_r2SCAN_ang3": 2.6, "clean_fault_r2SCAN": {"energy_mJ_per_m2": 827, "expansion_along_the_normal_ang": 0.09, "volume_for_each_site_ang3": 16.0}, "perfect_crystal_r2SCAN": {"space_group": "Im-3m (229)", "unstrained_cell_to_which_the_indices_refer": {"a_ang": 3.169, "b_ang": 3.169, "c_ang": 3.169, "alpha": 90.0, "beta": 90.0, "gamma": 90.0}, "bulk_modulus_at_fixed_shape_and_sites_GPa": 319}, "structures_r2SCAN": {"about": "The atoms are those nearest the guest, in Å from it, with z along the fault's normal.", "cell_ang": [[0.0, -8.963, 0.0], [8.233, 4.482, 0.0], [0.0, 0.0, 36.425]], "at_a_height_of_0.0_ang": ["Cd 0.000 0.000 0.000", "W -2.798 0.000 0.000", "W -0.836 0.000 -2.689", "W -0.836 0.000 2.689", "W 1.020 -2.272 -1.382", "W 1.020 -2.272 1.382", "W 1.020 2.272 -1.382", "W 1.020 2.272 1.382", "W 2.879 0.000 0.000", "W -1.738 2.225 -1.359", "W -1.738 2.225 1.359", "W -1.738 -2.225 -1.359", "W -1.738 -2.225 1.359", "W 1.896 0.000 -2.635", "W 1.896 0.000 2.635", "W -3.589 0.000 -2.640", "W -3.589 0.000 2.640", "W 0.065 4.482 0.000", "W 0.087 -2.246 -3.950", "W 0.087 -2.246 3.950", "W 0.087 2.246 -3.950", "W 0.087 2.246 3.950", "W 3.746 -2.235 -1.378", "W 3.746 -2.235 1.378", "W 3.746 2.235 -1.378", "W 3.746 2.235 1.378"], "at_the_reference": ["Cd 0.000 0.000 0.000", "W 2.803 0.000 -0.003", "W -2.803 0.000 0.003", "W -0.935 2.291 1.322", "W 0.935 2.291 -1.322", "W -0.935 -2.291 1.322", "W 0.935 -2.291 -1.322", "W -0.932 0.000 -2.648", "W 0.932 0.000 2.648", "W -1.817 2.221 -1.286", "W 1.817 2.221 1.286", "W -1.817 -2.221 -1.286", "W 1.817 -2.221 1.286", "W -1.811 0.000 2.574", "W 1.811 0.000 -2.574", "W 0.000 -4.482 0.000", "W -3.658 -2.241 1.304", "W 3.658 2.241 -1.304", "W -3.658 2.241 1.304", "W 3.658 -2.241 -1.304", "W 3.671 0.000 2.597", "W -3.671 0.000 -2.597", "W 0.005 2.246 3.898", "W -0.005 2.246 -3.898", "W 0.005 -2.246 3.898", "W -0.005 -2.246 -3.898"]}, "run_times": ["r²SCAN relaxation of the perfect crystal, in the DFT code (1 atoms): 11 s on 8 vCPUs (AMD EPYC).", "a search of a boundary's structures on the learned potential PET-MAD (28 atoms): 39 s on 16 vCPUs (Intel Xeon).", "r²SCAN relaxation of a fault, with single points of it and of the perfect crystal, in the DFT code (28 atoms): 978 s on 16 vCPUs (AMD EPYC).", "a search of a guest's sites and forms on the learned potential PET-MAD (168 atoms): 76 s on 16 vCPUs (AMD EPYC).", "r²SCAN runs of the wide cell without a guest, in the DFT code, 2 runs (168 atoms): 285 to 742 s each on 16 vCPUs (AMD EPYC, AMD EPYC 9755).", "r²SCAN relaxation and single point of a guest at one site, in the DFT code, 5 runs (168 atoms): 1,286 to 3,417 s each on 32 vCPUs (AMD EPYC, AMD EPYC 9755).", "PBEsol search for the perfect crystal's volume, in the DFT code (1 atoms): 5 s on 8 vCPUs (AMD EPYC).", "PBEsol single points on r²SCAN's structures, in the DFT code, 3 runs (168 atoms): 1,319 to 1,913 s each on 16 vCPUs (AMD EPYC 9755, Intel Xeon).", "RPBE search for the perfect crystal's volume, in the DFT code (1 atoms): 5 s on 8 vCPUs (AMD EPYC).", "RPBE single points on r²SCAN's structures, in the DFT code, 3 runs (168 atoms): 1,100 to 1,459 s each on 16 vCPUs (AMD EPYC, Intel Xeon)."]}